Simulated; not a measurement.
{"subject": "Diffusion of Cu along the (11-23)[1-100] symmetric tilt boundary of Ru (hcp)", "series": ["Solutes and the host's own atoms diffusing along the (11-23)[1-100] symmetric tilt boundary of Ru (hcp), in which the moving element changes", "Diffusion of Cu along grain boundaries of Ru (hcp), in which the boundary changes", "Diffusion of Cu along the (11-23)[1-100] symmetric tilt boundary of metals, in which the host changes"], "method": "Plane-wave PAW r²SCAN, at a cutoff of 450 eV, with no spin–orbit coupling, zero-point energy, tunnelling or entropy. The periodic cell has 156 sites and one defect, 9.2 Å from its images. Its size is fixed, as are the atoms at its second boundary, 13.0 Å away. The perfect crystal's cell has 96 sites, and meshes that are about as dense. A learned potential proposed the defect's forms and the hops between them, some of several atoms at once, within about 4.5 Å of the boundary. An optimiser of ours then relaxed on r²SCAN's forces the forms that might be lowest, and the forms and saddles of the lowest routes, aiming at 0.03 eV/Å, on 4 k-points and with a Gaussian smearing of 0.25 eV. Those runs had no spin. It passed by those of the host's hops that the potential, corrected by the case's DFT results, put about 0.3 eV or more under their route's top. Each relaxed hop was traced from end to end, in steps that move no atom by more than about 1 Å, so a short one may have no points but its ends and its top. No frequencies were calculated. Each energy is a single point on 25 k-points, with a search for lower electronic states, extrapolated from a smearing of 0.15 eV. There the program solves a few k-points and interpolates to the rest, and the search's trials take a coarser mesh. The other methods are such single points on r²SCAN's deciding structures, on 25 k-points, scaled to their own volume of Ru: PBEsol (360 eV, lengths × 0.9954) and RPBE (360 eV, lengths × 1.0116). Lengths, charges and moments are r²SCAN's. A route is a chain of hops that carries Cu on without end, at least partly along the named direction, and its migration barrier is its highest point over that defect's lowest form. A guest and its vacancy or extra atom travel together, within about half the cell's width, so routes on which they part are left out. Each activation energy counts from the lowest state in its own cell, so where the boundary binds the mover it can have a higher one than the crystal and still carry more. An activation energy adds the cost of forming that defect from the lowest state of Cu in the same cell, with the host's atoms taken from or given to the perfect crystal.", "known_errors": "In random cases without a gap, a second search, twice as hard and on another potential, changed the easiest direction's value by 0.03 eV on average (2% of the mean value), and by over 0.1 eV in 4 of 32, and the other direction's by 0.02 eV on average (1% of the mean value), and by over 0.1 eV in 3 of 32. In tests, mostly of metals' grain boundaries, a new search in a cell of about twice the area changed the easiest direction's value by 0.15 eV on average (8% of the mean value), and by over 0.1 eV in 7 of 12, and the other direction's by 0.13 eV on average (6% of the mean value), and by over 0.1 eV in 3 of 11. One ordered boundary or interface at 0 K isn't a real one, which is more disordered and has many routes.", "lab_check": "This sort missed its lab check, of activation energies in metals. Differences between guests in one metal were off by 0.41 eV, or 148% of their measured size. Differences between metals' self-diffusion were off by 0.50 eV, or 54% of their measured size. Most guests' measurements are of the triple product, which includes segregation, and were compared with the route's top over the guest in the perfect crystal. The median of three of our higher-energy boundaries stood for a polycrystal. Each was taken in its easiest direction, though a real polycrystal needs the harder ones too.", "clean_boundary": {"method": "r²SCAN", "crystal": "hcp", "disorientation_deg": 87.18, "energy_J_m2": 1.886, "excess_volume_A": 0.29, "work_of_separation_J_m2": 5.13, "roomiest_hole_radius_A": 2.09, "roomiest_hole_radius_in_the_bulk_A": 1.89, "repeat_in_coincidence_cells": 1, "found_by": "A search of 1,621 trials on interatomic potentials, ranked by the learned PET-MAD, varied the grains' slide, the boundary's number of atoms and its repeat, at the crystal's composition. r²SCAN relaxed the lowest candidates, and this is the lowest of those that ended soundly, or the simplest that ties with it."}, "in_the_perfect_crystal": [{"defect": "Cu on a site", "searched": {"PET-MAD": {"starts": 5, "forms": 1}, "r²SCAN": {"forms": 1}}, "forms": [{"form": "A", "Cu": {"neighbours_A": {"Ru": [2.65, 2.65, 2.65, 2.65, 2.65, 2.65, 2.71, 2.71, 2.71, 2.71, 2.71, 2.71]}, "next_atom_beyond_those_A": 3.78, "Voronoi_volume_A3": 13.6, "from_the_nearest_Ru_site_A": 0.0, "Bader_charge_e": 0.07}, "over_the_lowest_form_eV": {"r²SCAN": 0.0}}], "lowest_form_over_the_lowest_state_of_Cu_here_eV": {"r²SCAN": 0.0, "PBEsol": 0.0, "RPBE": 0.0}}, {"defect": "Cu in place of Ru, with one Ru vacancy", "searched": {"PET-MAD": {"starts": 40, "forms": 9, "paths": 29}, "r²SCAN": {"forms": 6, "paths": 2, "further_tops_looked_at": 2}}, "forms": [{"form": "A", "Cu": {"neighbours_A": {"Ru": [2.62, 2.62, 2.65, 2.67, 2.67, 2.67, 2.67, 2.7, 2.7, 2.72, 2.72]}, "next_atom_beyond_those_A": 3.76, "Voronoi_volume_A3": 14.6, "from_the_nearest_Ru_site_A": 0.03, "Bader_charge_e": 0.06}, "emptiest_Ru_site_before_it_was_emptied": {"neighbours_A": {"Ru": [2.64, 2.64, 2.64, 2.64, 2.64, 2.64, 2.7, 2.7, 2.7, 2.7, 2.7, 2.7]}, "next_atom_beyond_those_A": 3.78, "Voronoi_volume_A3": 13.5}, "nearest_atom_to_that_site_now_A": 2.61, "Cu_to_that_A": 2.62, "over_the_lowest_form_eV": {"r²SCAN": 0.0}}, {"form": "B", "Cu": {"neighbours_A": {"Ru": [2.64, 2.64, 2.64, 2.64, 2.65, 2.65, 2.69, 2.7, 2.71, 2.72, 2.76]}, "next_atom_beyond_those_A": 3.75, "Voronoi_volume_A3": 14.6, "from_the_nearest_Ru_site_A": 0.02, "Bader_charge_e": 0.05}, "emptiest_Ru_site_before_it_was_emptied": {"neighbours_A": {"Ru": [2.64, 2.64, 2.64, 2.64, 2.64, 2.64, 2.7, 2.7, 2.7, 2.7, 2.7, 2.7]}, "next_atom_beyond_those_A": 3.78, "Voronoi_volume_A3": 13.5}, "nearest_atom_to_that_site_now_A": 2.61, "Cu_to_that_A": 2.69, "over_the_lowest_form_eV": {"r²SCAN": 0.03}}], "lowest_form_over_the_lowest_state_of_Cu_here_eV": {"r²SCAN": 2.62, "PBEsol": 2.83, "RPBE": 2.45}, "main_hops": [{"hop": 1, "between_forms": ["A", "A"], "atoms_that_move_A": [["Cu", 2.59]], "Cu_at_the_top": {"neighbours_A": {"Ru": [2.42, 2.42, 2.42, 2.42]}, "next_atom_beyond_those_A": 2.97, "Voronoi_volume_A3": 17.1, "Bader_charge_e": 0.15}, "top_over_its_two_ends_eV": {"r²SCAN": [1.29, 1.29]}, "top_over_the_lowest_form_eV": {"r²SCAN": 1.29}}, {"hop": 2, "between_forms": ["A", "B"], "atoms_that_move_A": [["Ru", 2.6]], "Ru_at_the_top": {"neighbours_A": {"Ru": [2.42, 2.45, 2.46], "Cu": [2.48]}, "next_atom_beyond_those_A": 2.92, "Voronoi_volume_A3": 17.2, "Bader_charge_e": 0.05}, "top_over_its_two_ends_eV": {"r²SCAN": [2.12, 2.09]}, "top_over_the_lowest_form_eV": {"r²SCAN": 2.12}}], "lowest_route_in_any_direction": {"hops_in_a_repeat": 6, "repeat_A": 4.26, "highest_hop": 2, "migration_barrier_eV": {"r²SCAN": 2.12, "PBEsol": 2.18, "RPBE": 1.98}}}, {"defect": "Cu as an interstitial, or on a site beside an interstitial Ru atom", "not_calculated": "The learned potential put this defect's forms, and any routes that it found, over 1 eV above another's."}], "at_the_boundary": [{"defect": "Cu on a site", "searched": {"PET-MAD": {"starts": 25, "forms": 9}, "r²SCAN": {"forms": 4}}, "forms": [{"form": "A", "Cu": {"height_A": 0.0, "neighbours_A": {"Ru": [2.64, 2.64, 2.66, 2.66, 2.77, 2.77, 2.81, 2.81, 2.83, 2.83, 2.92, 2.92]}, "next_atom_beyond_those_A": 3.61, "Voronoi_volume_A3": 15.4, "from_the_nearest_Ru_site_A": 0.07, "Bader_charge_e": 0.1}, "over_the_lowest_form_eV": {"r²SCAN": 0.0}}], "lowest_form_over_the_lowest_state_of_Cu_here_eV": {"r²SCAN": 0.0, "PBEsol": 0.0, "RPBE": 0.0}}, {"defect": "Cu in place of Ru, with one Ru vacancy", "searched": {"PET-MAD": {"starts": 292, "forms": 281, "paths": 683}, "r²SCAN": {"forms": 38, "paths": 27, "further_tops_looked_at": 18}}, "forms": [{"form": "A", "Cu": {"height_A": 0.69, "neighbours_A": {"Ru": [2.5, 2.51, 2.51, 2.57, 2.63, 2.65, 2.72, 2.77, 2.85, 2.93]}, "next_atom_beyond_those_A": 3.36, "Voronoi_volume_A3": 14.6, "from_the_nearest_Ru_site_A": 0.15, "Bader_charge_e": 0.07}, "emptiest_Ru_site_before_it_was_emptied": {"height_A": 0.58, "neighbours_A": {"Ru": [2.49, 2.52, 2.54, 2.63, 2.68, 2.68, 2.74, 2.74, 2.78, 2.94, 3.2, 3.23]}, "next_atom_beyond_those_A": 3.66, "Voronoi_volume_A3": 14.6}, "nearest_atom_to_that_site_now_A": 2.31, "Cu_to_that_A": 4.73, "over_the_lowest_form_eV": {"r²SCAN": 0.0}}, {"form": "B", "Cu": {"height_A": 0.7, "neighbours_A": {"Ru": [2.5, 2.51, 2.51, 2.55, 2.61, 2.65, 2.69, 2.78, 2.78, 2.89]}, "next_atom_beyond_those_A": 3.4, "Voronoi_volume_A3": 14.4, "from_the_nearest_Ru_site_A": 0.17, "Bader_charge_e": 0.07}, "emptiest_Ru_site_before_it_was_emptied": {"height_A": 0.58, "neighbours_A": {"Ru": [2.49, 2.52, 2.54, 2.63, 2.68, 2.68, 2.74, 2.74, 2.78, 2.94, 3.2, 3.23]}, "next_atom_beyond_those_A": 3.66, "Voronoi_volume_A3": 14.6}, "nearest_atom_to_that_site_now_A": 2.33, "Cu_to_that_A": 4.69, "over_the_lowest_form_eV": {"r²SCAN": 0.03}}, {"form": "C", "Cu": {"height_A": 0.68, "neighbours_A": {"Ru": [2.5, 2.52, 2.53, 2.54, 2.65, 2.68, 2.68, 2.83, 2.88]}, "next_atom_beyond_those_A": 3.23, "Voronoi_volume_A3": 15.3, "from_the_nearest_Ru_site_A": 0.11, "Bader_charge_e": 0.03}, "emptiest_Ru_site_before_it_was_emptied": {"height_A": 0.58, "neighbours_A": {"Ru": [2.49, 2.52, 2.54, 2.63, 2.68, 2.68, 2.74, 2.74, 2.78, 2.94, 3.2, 3.23]}, "next_atom_beyond_those_A": 3.66, "Voronoi_volume_A3": 14.6}, "nearest_atom_to_that_site_now_A": 2.34, "Cu_to_that_A": 2.76, "over_the_lowest_form_eV": {"r²SCAN": 0.07}}, {"form": "D", "Cu": {"height_A": 0.54, "neighbours_A": {"Ru": [2.51, 2.65, 2.66, 2.66, 2.71, 2.73, 2.76, 2.78, 2.99, 3.06, 3.23]}, "next_atom_beyond_those_A": 3.7, "Voronoi_volume_A3": 16.9, "from_the_nearest_Ru_site_A": 0.26, "Bader_charge_e": 0.09}, "emptiest_Ru_site_before_it_was_emptied": {"height_A": 0.58, "neighbours_A": {"Ru": [2.49, 2.52, 2.54, 2.63, 2.68, 2.68, 2.74, 2.74, 2.78, 2.94, 3.2, 3.23]}, "next_atom_beyond_those_A": 3.66, "Voronoi_volume_A3": 14.6}, "nearest_atom_to_that_site_now_A": 2.3, "Cu_to_that_A": 2.3, "over_the_lowest_form_eV": {"r²SCAN": 0.24}}, {"form": "E", "Cu": {"height_A": 1.24, "neighbours_A": {"Ru": [2.44, 2.56, 2.57, 2.59, 2.6, 2.63, 2.67, 2.67, 2.68, 2.93]}, "next_atom_beyond_those_A": 3.62, "Voronoi_volume_A3": 14.2, "from_the_nearest_Ru_site_A": 0.06, "Bader_charge_e": 0.01}, "emptiest_Ru_site_before_it_was_emptied": {"height_A": 0.58, "neighbours_A": {"Ru": [2.49, 2.52, 2.54, 2.63, 2.68, 2.68, 2.74, 2.74, 2.78, 2.94, 3.2, 3.23]}, "next_atom_beyond_those_A": 3.66, "Voronoi_volume_A3": 14.6}, "nearest_atom_to_that_site_now_A": 2.31, "Cu_to_that_A": 3.29, "over_the_lowest_form_eV": {"r²SCAN": 0.25}}, {"form": "F", "Cu": {"height_A": 1.7, "neighbours_A": {"Ru": [2.53, 2.58, 2.59, 2.59, 2.6, 2.6, 2.65, 2.65, 2.73, 2.89]}, "next_atom_beyond_those_A": 3.64, "Voronoi_volume_A3": 14.7, "from_the_nearest_Ru_site_A": 0.08, "Bader_charge_e": 0.03}, "emptiest_Ru_site_before_it_was_emptied": {"height_A": 1.21, "neighbours_A": {"Ru": [2.43, 2.57, 2.57, 2.61, 2.62, 2.67, 2.68, 2.68, 2.73, 2.92, 3.23]}, "next_atom_beyond_those_A": 3.66, "Voronoi_volume_A3": 14.2}, "nearest_atom_to_that_site_now_A": 2.21, "Cu_to_that_A": 2.68, "over_the_lowest_form_eV": {"r²SCAN": 0.27}}, {"form": "G", "Cu": {"height_A": 1.25, "neighbours_A": {"Ru": [2.44, 2.54, 2.56, 2.62, 2.63, 2.65, 2.66, 2.67]}, "next_atom_beyond_those_A": 2.99, "Voronoi_volume_A3": 15.4, "from_the_nearest_Ru_site_A": 0.08, "Bader_charge_e": 0.04}, "emptiest_Ru_site_before_it_was_emptied": {"height_A": 1.69, "neighbours_A": {"Ru": [2.49, 2.6, 2.63, 2.63, 2.63, 2.64, 2.66, 2.67, 2.67, 2.68, 2.94]}, "next_atom_beyond_those_A": 3.7, "Voronoi_volume_A3": 13.8}, "nearest_atom_to_that_site_now_A": 2.26, "Cu_to_that_A": 2.6, "over_the_lowest_form_eV": {"r²SCAN": 0.47}}, {"form": "H", "Cu": {"height_A": 1.26, "neighbours_A": {"Ru": [2.45, 2.56, 2.58, 2.58, 2.59, 2.6, 2.65, 2.66, 2.68, 3.05, 3.08]}, "next_atom_beyond_those_A": 3.61, "Voronoi_volume_A3": 13.9, "from_the_nearest_Ru_site_A": 0.07, "Bader_charge_e": 0.03}, "emptiest_Ru_site_before_it_was_emptied": {"height_A": 2.03, "neighbours_A": {"Ru": [2.52, 2.57, 2.64, 2.66, 2.68, 2.68, 2.7, 2.73, 2.75, 2.77, 2.8, 3.2]}, "next_atom_beyond_those_A": 3.7, "Voronoi_volume_A3": 14.2}, "nearest_atom_to_that_site_now_A": 2.1, "Cu_to_that_A": 4.31, "over_the_lowest_form_eV": {"r²SCAN": 0.63}}, {"form": "I", "Cu": {"height_A": 0.64, "neighbours_A": {"Ru": [2.53, 2.54, 2.56, 2.62, 2.66, 2.68, 2.68, 2.81, 2.86, 2.86]}, "next_atom_beyond_those_A": 3.22, "Voronoi_volume_A3": 14.8, "from_the_nearest_Ru_site_A": 0.11, "Bader_charge_e": 0.08}, "emptiest_Ru_site_before_it_was_emptied": {"height_A": 1.69, "neighbours_A": {"Ru": [2.49, 2.6, 2.63, 2.63, 2.63, 2.64, 2.66, 2.67, 2.67, 2.68, 2.94]}, "next_atom_beyond_those_A": 3.7, "Voronoi_volume_A3": 13.8}, "nearest_atom_to_that_site_now_A": 2.21, "Cu_to_that_A": 5.02, "over_the_lowest_form_eV": {"r²SCAN": 0.67}}], "lowest_form_over_the_lowest_state_of_Cu_here_eV": {"r²SCAN": 1.57, "PBEsol": 1.71, "RPBE": 1.5}, "main_hops": [{"hop": 1, "between_forms": ["C", "C"], "atoms_that_move_A": [["Cu", 2.84]], "Cu_at_the_top": {"height_A": 0.0, "neighbours_A": {"Ru": [2.39, 2.39, 2.47, 2.47, 2.65]}, "next_atom_beyond_those_A": 3.09, "Voronoi_volume_A3": 17.0, "Bader_charge_e": 0.06}, "top_over_its_two_ends_eV": {"r²SCAN": [0.52, 0.52]}, "top_over_the_lowest_form_eV": {"r²SCAN": 0.58}}, {"hop": 2, "between_forms": ["F", "G"], "atoms_that_move_A": [["Cu", 2.62]], "Cu_at_the_top": {"height_A": 1.19, "neighbours_A": {"Ru": [2.4, 2.43, 2.56, 2.56, 2.65, 2.75]}, "next_atom_beyond_those_A": 3.07, "Voronoi_volume_A3": 16.4, "Bader_charge_e": 0.13}, "top_over_its_two_ends_eV": {"r²SCAN": [0.64, 0.44]}, "top_over_the_lowest_form_eV": {"r²SCAN": 0.91}}, {"hop": 3, "between_forms": ["B", "one that isn't listed"], "atoms_that_move_A": [["Ru", 1.97]], "Ru_at_the_top": {"height_A": 0.93, "neighbours_A": {"Ru": [2.51, 2.51, 2.59, 2.61, 2.68, 2.82, 2.93]}, "next_atom_beyond_those_A": 3.17, "Voronoi_volume_A3": 17.4, "Bader_charge_e": 0.05}, "top_over_the_lowest_form_eV": {"r²SCAN": 1.14}}, {"hop": 4, "between_forms": ["B", "I"], "atoms_that_move_A": [["Ru", 2.05]], "Ru_at_the_top": {"height_A": 0.31, "neighbours_A": {"Ru": [2.48, 2.53, 2.6, 2.62]}, "next_atom_beyond_those_A": 2.89, "Voronoi_volume_A3": 18.2, "Bader_charge_e": 0.13, "moment_muB": 0.9}, "top_over_its_two_ends_eV": {"r²SCAN": [1.19, 0.55]}, "top_over_the_lowest_form_eV": {"r²SCAN": 1.23}}, {"hop": 5, "between_forms": ["D", "I"], "atoms_that_move_A": [["Ru", 2.46]], "Ru_at_the_top": {"height_A": 0.84, "neighbours_A": {"Ru": [2.48, 2.49, 2.49, 2.64, 2.68, 2.72]}, "next_atom_beyond_those_A": 3.11, "Voronoi_volume_A3": 17.3, "Bader_charge_e": 0.06}, "top_over_its_two_ends_eV": {"r²SCAN": [0.99, 0.56]}, "top_over_the_lowest_form_eV": {"r²SCAN": 1.23}}, {"hop": 6, "between_forms": ["F", "one that isn't listed"], "atoms_that_move_A": [["Ru", 2.17]], "Ru_at_the_top": {"height_A": 0.84, "neighbours_A": {"Ru": [2.4, 2.4, 2.49, 2.54, 2.7, 2.8]}, "next_atom_beyond_those_A": 3.09, "Voronoi_volume_A3": 17.0, "Bader_charge_e": 0.04}, "top_over_the_lowest_form_eV": {"r²SCAN": 1.24}}, {"hop": 7, "between_forms": ["one that isn't listed", "one that isn't listed"], "atoms_that_move_A": [["Ru", 2.74], ["Ru", 0.83]], "Ru_at_the_top": {"height_A": 1.23, "neighbours_A": {"Ru": [2.43, 2.47, 2.53, 2.53, 2.59, 2.7, 2.96]}, "next_atom_beyond_those_A": 3.19, "Voronoi_volume_A3": 16.2, "Bader_charge_e": 0.08}, "top_over_the_lowest_form_eV": {"r²SCAN": 1.27}}, {"hop": 8, "between_forms": ["one that isn't listed", "one that isn't listed"], "atoms_that_move_A": [["Ru", 2.0]], "Ru_at_the_top": {"height_A": 0.97, "neighbours_A": {"Ru": [2.5, 2.51, 2.62, 2.64, 2.65, 2.85, 2.95]}, "next_atom_beyond_those_A": 3.23, "Voronoi_volume_A3": 17.4, "Bader_charge_e": 0.05}, "top_over_the_lowest_form_eV": {"r²SCAN": 1.33}}, {"hop": 9, "between_forms": ["H", "E"], "atoms_that_move_A": [["Ru", 2.02]], "Ru_at_the_top": {"height_A": 0.93, "neighbours_A": {"Ru": [2.48, 2.5, 2.59, 2.6, 2.76, 2.8, 2.93]}, "next_atom_beyond_those_A": 3.17, "Voronoi_volume_A3": 17.4, "Bader_charge_e": 0.04}, "top_over_its_two_ends_eV": {"r²SCAN": [0.7, 1.07]}, "top_over_the_lowest_form_eV": {"r²SCAN": 1.33}}], "lowest_route_along_[1-100]": {"hops_in_a_repeat": 16, "repeat_A": {"[1-100]": 4.68, "[11-2-2]": 0.0}, "highest_hop": 5, "migration_barrier_eV": {"r²SCAN": 1.23, "PBEsol": 1.27, "RPBE": 1.14}}, "lowest_route_along_[11-2-2]": {"hops_in_a_repeat": 23, "repeat_A": {"[1-100]": 2.34, "[11-2-2]": 5.88}, "highest_hop": 9, "migration_barrier_eV": {"r²SCAN": 1.33, "PBEsol": 1.33, "RPBE": 1.23}}}, {"defect": "Cu as an interstitial, or on a site beside an interstitial Ru atom", "searched": {"PET-MAD": {"starts": 166, "forms": 56, "paths": 988}, "r²SCAN": {"forms": 15, "paths": 10, "further_tops_looked_at": 10}}, "forms": [{"form": "A", "Cu": {"height_A": 0.0, "neighbours_A": {"Ru": [2.32, 2.34, 2.34, 2.42, 2.43, 2.64, 2.64, 2.76, 2.77]}, "next_atom_beyond_those_A": 3.27, "Voronoi_volume_A3": 12.5, "from_the_nearest_Ru_site_A": 1.77, "Bader_charge_e": -0.04}, "over_the_lowest_form_eV": {"r²SCAN": 0.0}}, {"form": "B", "Cu": {"height_A": 0.06, "neighbours_A": {"Ru": [2.33, 2.35, 2.4, 2.51, 2.54, 2.56, 2.63, 2.65, 2.87]}, "next_atom_beyond_those_A": 3.36, "Voronoi_volume_A3": 12.9, "from_the_nearest_Ru_site_A": 1.51, "Bader_charge_e": -0.03}, "host_atoms_well_off_their_sites": 1, "over_the_lowest_form_eV": {"r²SCAN": 0.0}}, {"form": "C", "Cu": {"height_A": 0.45, "neighbours_A": {"Ru": [2.34, 2.36, 2.41, 2.42, 2.58, 2.66, 2.66, 2.67, 2.86]}, "next_atom_beyond_those_A": 3.4, "Voronoi_volume_A3": 13.2, "from_the_nearest_Ru_site_A": 1.34, "Bader_charge_e": -0.02}, "host_atoms_well_off_their_sites": 2, "over_the_lowest_form_eV": {"r²SCAN": 0.02}}, {"form": "D", "Cu": {"height_A": 0.33, "neighbours_A": {"Ru": [2.33, 2.33, 2.37, 2.39, 2.4, 2.48, 2.5, 2.58]}, "next_atom_beyond_those_A": 3.05, "Voronoi_volume_A3": 12.1, "from_the_nearest_Ru_site_A": 1.77, "Bader_charge_e": -0.04}, "host_atoms_well_off_their_sites": 1, "over_the_lowest_form_eV": {"r²SCAN": 0.04}}, {"form": "E", "Cu": {"height_A": 0.81, "neighbours_A": {"Ru": [2.47, 2.56, 2.58, 2.58, 2.6, 2.61, 2.62, 2.68, 2.7, 2.78]}, "next_atom_beyond_those_A": 3.4, "Voronoi_volume_A3": 14.0, "from_the_nearest_Ru_site_A": 0.3, "Bader_charge_e": 0.05}, "Ru_atom_farthest_off_a_site": {"height_A": 0.1, "neighbours_A": {"Ru": [2.33, 2.37, 2.49, 2.55, 2.56, 2.66, 2.67, 2.7, 2.92]}, "next_atom_beyond_those_A": 3.12, "Voronoi_volume_A3": 13.6, "from_the_nearest_Ru_site_A": 1.29}, "Cu_to_that_A": 3.93, "host_atoms_well_off_their_sites": 3, "over_the_lowest_form_eV": {"r²SCAN": 0.31}}, {"form": "F", "Cu": {"height_A": 0.59, "neighbours_A": {"Ru": [2.55, 2.56, 2.6, 2.64, 2.64, 2.66, 2.74, 2.79, 2.85, 3.03]}, "next_atom_beyond_those_A": 3.27, "Voronoi_volume_A3": 15.4, "from_the_nearest_Ru_site_A": 0.06, "Bader_charge_e": 0.08}, "Ru_atom_farthest_off_a_site": {"height_A": 0.14, "neighbours_A": {"Ru": [2.34, 2.36, 2.52, 2.53, 2.54, 2.68, 2.69, 2.71]}, "next_atom_beyond_those_A": 2.97, "Voronoi_volume_A3": 13.7, "from_the_nearest_Ru_site_A": 1.26}, "Cu_to_that_A": 3.89, "host_atoms_well_off_their_sites": 3, "over_the_lowest_form_eV": {"r²SCAN": 0.47}}], "lowest_form_over_the_lowest_state_of_Cu_here_eV": {"r²SCAN": 1.36, "PBEsol": 1.36, "RPBE": 1.34}, "main_hops": [{"hop": 1, "between_forms": ["C", "C"], "atoms_that_move_A": [["Cu", 2.03], ["Ru", 0.99], ["Ru", 0.99]], "Cu_at_the_top": {"height_A": 0.0, "neighbours_A": {"Ru": [2.31, 2.43, 2.43, 2.5, 2.5, 2.74, 2.74]}, "next_atom_beyond_those_A": 3.29, "Voronoi_volume_A3": 14.7, "Bader_charge_e": 0.01}, "top_over_its_two_ends_eV": {"r²SCAN": [0.47, 0.47]}, "top_over_the_lowest_form_eV": {"r²SCAN": 0.5}}, {"hop": 2, "between_forms": ["A", "D"], "atoms_that_move_A": [["Cu", 3.21], ["Ru", 0.81]], "Cu_at_the_top": {"height_A": 0.41, "neighbours_A": {"Ru": [2.29, 2.33, 2.38, 2.42, 2.47, 2.49, 2.86, 2.86, 3.0]}, "next_atom_beyond_those_A": 3.48, "Voronoi_volume_A3": 13.6, "Bader_charge_e": 0.01}, "top_over_its_two_ends_eV": {"r²SCAN": [1.02, 0.99]}, "top_over_the_lowest_form_eV": {"r²SCAN": 1.02}}, {"hop": 3, "between_forms": ["one that isn't listed", "D"], "atoms_that_move_A": [["Ru", 1.23], ["Ru", 1.11]], "Ru_at_the_top": {"height_A": 0.65, "neighbours_A": {"Ru": [2.42, 2.43, 2.43, 2.5, 2.59, 2.63, 2.69, 2.82, 2.87, 2.92, 3.14]}, "next_atom_beyond_those_A": 3.59, "Voronoi_volume_A3": 13.6, "Bader_charge_e": -0.02}, "top": "Its higher end, as no barrier was found between the two.", "top_over_the_lowest_form_eV": {"r²SCAN": 1.21}}, {"hop": 4, "between_forms": ["one that isn't listed", "one that isn't listed"], "atoms_that_move_A": [["Ru", 1.74], ["Ru", 1.32], ["Ru", 1.04], ["Cu", 1.0]], "Cu_at_the_top": {"height_A": 0.52, "neighbours_A": {"Ru": [2.37, 2.43, 2.43, 2.47, 2.55, 2.65, 2.73, 2.79, 2.88]}, "next_atom_beyond_those_A": 3.21, "Voronoi_volume_A3": 13.8, "Bader_charge_e": 0.03}, "top_over_the_lowest_form_eV": {"r²SCAN": 1.22}}, {"hop": 5, "between_forms": ["E", "F"], "atoms_that_move_A": [["Ru", 1.65], ["Ru", 1.55], ["Ru", 1.19], ["Ru", 1.18], ["Ru", 1.07]], "Ru_at_the_top": {"height_A": 0.0, "neighbours_A": {"Ru": [2.38, 2.41, 2.41, 2.45, 2.56, 2.61, 2.61, 2.78]}, "next_atom_beyond_those_A": 3.03, "Voronoi_volume_A3": 13.3, "Bader_charge_e": -0.06}, "top_over_its_two_ends_eV": {"r²SCAN": [0.94, 0.77]}, "top_over_the_lowest_form_eV": {"r²SCAN": 1.25}}], "lowest_route_along_[1-100]": {"hops_in_a_repeat": 4, "repeat_A": {"[1-100]": 4.68, "[11-2-2]": 0.0}, "highest_hop": 1, "migration_barrier_eV": {"r²SCAN": 0.5, "PBEsol": 0.53, "RPBE": 0.41}}, "lowest_route_along_[11-2-2]": {"hops_in_a_repeat": 8, "repeat_A": {"[1-100]": 2.34, "[11-2-2]": 5.88}, "highest_hop": 5, "migration_barrier_eV": {"r²SCAN": 1.25, "PBEsol": 1.34, "RPBE": 1.08}}}], "result": {"in the perfect crystal": {"carried_in_r²SCAN_by": "Cu in place of Ru, with one Ru vacancy", "activation_energy_eV": {"r²SCAN": 4.74, "PBEsol": 5.02, "RPBE": 4.43}}, "along [1-100]": {"carried_in_r²SCAN_by": "Cu as an interstitial, or on a site beside an interstitial Ru atom", "activation_energy_eV": {"r²SCAN": 1.85, "PBEsol": 1.89, "RPBE": 1.75}}, "along [11-2-2]": {"carried_in_r²SCAN_by": "Cu as an interstitial, or on a site beside an interstitial Ru atom", "activation_energy_eV": {"r²SCAN": 2.6, "PBEsol": 2.69, "RPBE": 2.42}}, "easiest_top_over_the_lowest_state_in_the_perfect_crystal_eV": {"r²SCAN": 1.17, "PBEsol": 1.22, "RPBE": 1.08}, "easiest_direction_less_the_perfect_crystal_eV": {"r²SCAN": -2.89, "PBEsol": -3.13, "RPBE": -2.68}, "with_the_segregation_energy_counted": {"about": "That difference plus the segregation energy is the change in the activation energy of the flux of Cu, while it's dilute and in equilibrium with the perfect crystal. A strongly bound one soon fills its sites, and then gains less.", "easiest_direction_less_the_perfect_crystal_eV": {"r²SCAN": -3.58, "PBEsol": -3.8, "RPBE": -3.35}, "agreement": "The methods agree on the sign. In r²SCAN, PBEsol and RPBE that flux has a lower activation energy along the boundary. They span 0.45 eV, or 12% of the largest."}, "log10_rates": {"about": "The common logarithm of (kT/h) exp(−E/kT), per second, with that activation energy as E. The prefactor is assumed, and entropies and correlation are left out, so it may be off by a few powers of ten.", "at_100_C": {"easiest direction": {"r²SCAN": -12.1, "PBEsol": -12.6, "RPBE": -10.7, "spread": 1.9}, "perfect crystal": {"r²SCAN": -51.1, "PBEsol": -54.9, "RPBE": -46.9, "spread": 8.0}}, "at_400_C": {"easiest direction": {"r²SCAN": -0.7, "PBEsol": -1.0, "RPBE": 0.0, "spread": 1.0}, "perfect crystal": {"r²SCAN": -22.3, "PBEsol": -24.4, "RPBE": -20.0, "spread": 4.4}}}}, "structures": {"of": "Cu as an interstitial, or on a site beside an interstitial Ru atom, at the boundary, relaxed in r²SCAN", "cell_A": [[7.0255, -5.8839, 0.0], [7.0255, 5.8839, 0.0], [0.0, 0.0, 26.038]], "boundary_at_z_A": 13.02, "symbols": "Ru Ru Ru Ru Ru Ru Ru Ru Ru Ru Ru Ru Ru Ru Ru Ru Ru Ru Ru Ru Ru Ru Ru Ru Ru Ru Ru Ru Ru Ru Ru Ru Ru Ru Ru Ru Ru Ru Ru Ru Ru Ru Ru Ru Ru Ru Ru Ru Ru Ru Ru Ru Ru Ru Ru Ru Ru Ru Ru Ru Ru Ru Ru Ru Ru Ru Ru Ru Ru Ru Ru Ru Ru Ru Ru Ru Ru Ru Ru Ru Ru Ru Ru Ru Ru Ru Ru Ru Ru Ru Ru Ru Ru Ru Ru Ru Ru Ru Ru Ru Ru Ru Ru Ru Ru Ru Ru Ru Ru Ru Ru Ru Ru Ru Ru Ru Ru Ru Ru Ru Ru Ru Ru Ru Ru Ru Ru Ru Ru Ru Ru Ru Ru Ru Ru Ru Ru Ru Ru Ru Ru Ru Ru Ru Ru Ru Ru Ru Ru Ru Ru Ru Ru Ru Ru Ru Cu", "lowest_form_A": [[2.34, 2.72, 0.0], [1.21, 0.24, 0.58], [-0.11, 3.74, 1.21], [3.74, 1.25, 1.69], [0.95, 1.25, 24.35], [0.11, 3.74, 24.83], [3.48, 0.24, 25.46], [7.02, 2.72, 0.0], [5.89, 0.24, 0.58], [4.57, 3.74, 1.21], [8.42, 1.25, 1.69], [5.63, 1.25, 24.35], [4.79, 3.74, 24.83], [8.16, 0.24, 25.46], [11.71, 2.72, 0.0], [10.58, 0.24, 0.58], [9.26, 3.74, 1.21], [13.1, 1.25, 1.69], [10.31, 1.25, 24.35], [9.48, 3.74, 24.83], [12.84, 0.24, 25.46], [2.18, 4.59, 2.02], [1.38, 2.13, 2.54], [-0.17, 5.55, 3.07], [-0.95, 3.1, 3.58], [-0.15, 0.6, 4.06], [1.4, 4.01, 4.51], [2.18, 1.54, 5.01], [-0.93, 4.96, 5.51], [-0.14, 2.48, 5.98], [3.75, 0.0, 6.49], [2.2, 3.4, 6.96], [1.42, 0.92, 7.45], [-0.13, 4.34, 7.94], [3.77, 1.88, 8.41], [2.21, 5.27, 8.88], [1.44, 2.79, 9.36], [2.25, 0.31, 9.88], [-0.91, 3.74, 10.41], [-0.1, 1.23, 10.69], [1.48, 4.66, 11.26], [2.23, 2.13, 11.8], [-1.25, 5.95, 12.65], [-0.0, 3.72, 13.02], [1.25, 5.95, 13.39], [2.37, 2.15, 14.24], [-1.49, 4.66, 14.78], [0.09, 1.23, 15.35], [0.9, 3.74, 15.63], [2.46, 0.33, 16.15], [3.25, 2.8, 16.63], [2.46, 5.27, 17.1], [0.93, 1.89, 17.65], [0.13, 4.34, 18.1], [3.26, 0.93, 18.58], [2.49, 3.41, 19.07], [0.93, -0.01, 19.57], [0.14, 2.48, 20.06], [0.93, 4.96, 20.53], [2.5, 1.55, 21.03], [-1.4, 4.01, 21.52], [0.15, 0.61, 21.98], [0.95, 3.1, 22.46], [0.17, 5.55, 22.97], [3.3, 2.13, 23.5], [2.51, 4.59, 24.02], [6.86, 4.59, 2.02], [6.06, 2.12, 2.54], [4.52, 5.55, 3.07], [3.73, 3.1, 3.58], [4.54, 0.6, 4.06], [6.09, 4.01, 4.52], [6.86, 1.54, 5.01], [3.75, 4.96, 5.5], [4.54, 2.48, 5.99], [8.43, 0.0, 6.47], [6.89, 3.38, 6.96], [6.1, 0.92, 7.48], [4.54, 4.35, 7.95], [8.44, 1.85, 8.44], [6.88, 5.26, 8.9], [6.1, 2.8, 9.4], [6.88, 0.33, 9.96], [3.75, 3.74, 10.43], [4.52, 1.32, 10.88], [6.09, 4.64, 11.34], [6.98, 2.19, 11.79], [3.67, 5.56, 12.32], [4.7, 3.06, 13.02], [5.66, 5.45, 13.82], [7.07, 2.19, 14.25], [3.24, 4.63, 14.67], [4.78, 1.27, 15.09], [5.57, 3.72, 15.66], [7.17, 0.33, 16.08], [7.94, 2.8, 16.64], [7.16, 5.27, 17.14], [5.6, 1.85, 17.6], [4.82, 4.33, 18.1], [7.94, 0.92, 18.56], [7.16, 3.39, 19.08], [5.62, 0.0, 19.57], [4.82, 2.48, 20.05], [5.62, 4.96, 20.53], [7.19, 1.54, 21.03], [3.28, 4.01, 21.52], [4.83, 0.6, 21.98], [5.64, 3.1, 22.46], [4.85, 5.55, 22.97], [7.99, 2.13, 23.49], [7.19, 4.59, 24.02], [11.54, 4.6, 2.02], [10.75, 2.13, 2.54], [9.2, 5.55, 3.07], [8.41, 3.1, 3.58], [9.22, 0.6, 4.06], [10.77, 4.01, 4.52], [11.55, 1.55, 5.01], [8.44, 4.96, 5.51], [9.22, 2.48, 5.99], [13.12, -0.01, 6.47], [11.56, 3.41, 6.97], [10.79, 0.93, 7.46], [9.23, 4.33, 7.94], [13.12, 1.89, 8.39], [11.59, 5.27, 8.94], [10.79, 2.8, 9.41], [11.59, 0.33, 9.89], [8.48, 3.72, 10.38], [9.27, 1.27, 10.96], [10.8, 4.63, 11.37], [11.68, 2.15, 11.8], [8.39, 5.45, 12.22], [9.35, 3.06, 13.02], [10.37, 5.57, 13.72], [11.82, 2.13, 14.24], [7.95, 4.64, 14.7], [9.52, 1.32, 15.16], [10.3, 3.74, 15.61], [11.8, 0.31, 16.16], [12.6, 2.79, 16.68], [11.83, 5.28, 17.16], [10.28, 1.88, 17.63], [9.51, 4.35, 18.09], [12.62, 0.92, 18.59], [11.85, 3.4, 19.08], [10.3, 0.0, 19.55], [9.5, 2.48, 20.05], [10.3, 4.96, 20.54], [11.87, 1.54, 21.03], [7.96, 4.01, 21.52], [9.52, 0.6, 21.98], [10.32, 3.1, 22.46], [9.53, 5.55, 22.97], [12.67, 2.13, 23.5], [11.88, 4.59, 24.02], [-0.0, 1.4, 13.02]], "top_of_the_easiest_route_A": [[2.34, 2.72, 0.0], [1.21, 0.24, 0.58], [-0.11, 3.74, 1.21], [3.74, 1.25, 1.69], [0.95, 1.25, 24.35], [0.11, 3.74, 24.83], [3.48, 0.24, 25.46], [7.02, 2.72, 0.0], [5.89, 0.24, 0.58], [4.57, 3.74, 1.21], [8.42, 1.25, 1.69], [5.63, 1.25, 24.35], [4.79, 3.74, 24.83], [8.16, 0.24, 25.46], [11.71, 2.72, 0.0], [10.58, 0.24, 0.58], [9.26, 3.74, 1.21], [13.1, 1.25, 1.69], [10.31, 1.25, 24.35], [9.48, 3.74, 24.83], [12.84, 0.24, 25.46], [2.18, 4.59, 2.02], [1.39, 2.13, 2.54], [-0.16, 5.55, 3.06], [-0.94, 3.1, 3.58], [-0.14, 0.6, 4.06], [1.41, 4.01, 4.51], [2.19, 1.55, 5.0], [-0.92, 4.96, 5.5], [-0.13, 2.48, 5.98], [3.77, -0.01, 6.47], [2.21, 3.42, 6.96], [1.44, 0.93, 7.45], [-0.12, 4.33, 7.94], [3.78, 1.89, 8.4], [2.26, 5.26, 8.95], [1.45, 2.8, 9.39], [2.25, 0.34, 9.86], [-0.85, 3.75, 10.39], [-0.08, 1.25, 10.89], [1.46, 4.65, 11.41], [2.29, 2.18, 11.8], [-1.02, 5.52, 12.28], [-0.03, 3.04, 13.03], [0.96, 5.57, 13.78], [2.36, 2.14, 14.25], [-1.43, 4.66, 14.73], [0.11, 1.3, 15.18], [0.88, 3.73, 15.63], [2.39, 0.32, 16.16], [3.21, 2.78, 16.68], [2.44, 5.28, 17.16], [0.89, 1.87, 17.65], [0.12, 4.35, 18.11], [3.24, 0.92, 18.6], [2.46, 3.4, 19.09], [0.91, 0.0, 19.55], [0.12, 2.47, 20.06], [0.91, 4.96, 20.54], [2.48, 1.54, 21.04], [-1.41, 4.01, 21.53], [0.14, 0.6, 21.98], [0.94, 3.1, 22.46], [0.16, 5.55, 22.98], [3.3, 2.13, 23.5], [2.5, 4.59, 24.02], [6.86, 4.59, 2.02], [6.07, 2.13, 2.54], [4.53, 5.55, 3.06], [3.74, 3.1, 3.58], [4.54, 0.61, 4.06], [6.1, 4.01, 4.51], [6.88, 1.54, 5.0], [3.77, 4.96, 5.5], [4.56, 2.48, 5.98], [8.46, -0.0, 6.49], [6.9, 3.4, 6.95], [6.13, 0.92, 7.44], [4.57, 4.34, 7.95], [8.48, 1.87, 8.39], [6.92, 5.28, 8.88], [6.15, 2.78, 9.36], [6.97, 0.31, 9.88], [3.83, 3.72, 10.45], [4.62, 1.2, 10.7], [6.23, 4.63, 11.22], [7.0, 2.14, 11.79], [3.35, 6.23, 12.85], [4.68, 1.81, 13.02], [6.01, 6.23, 13.19], [7.07, 2.18, 14.24], [3.13, 4.63, 14.82], [4.75, 1.2, 15.34], [5.54, 3.73, 15.59], [7.11, 0.34, 16.17], [7.91, 2.81, 16.65], [7.1, 5.27, 17.09], [5.58, 1.9, 17.64], [4.8, 4.34, 18.09], [7.92, 0.93, 18.59], [7.15, 3.42, 19.08], [5.6, -0.01, 19.57], [4.81, 2.48, 20.06], [5.6, 4.96, 20.53], [7.17, 1.55, 21.04], [3.27, 4.01, 21.53], [4.82, 0.61, 21.98], [5.63, 3.1, 22.46], [4.84, 5.55, 22.98], [7.98, 2.13, 23.5], [7.19, 4.59, 24.02], [11.55, 4.59, 2.02], [10.75, 2.12, 2.54], [9.21, 5.55, 3.06], [8.42, 3.1, 3.58], [9.23, 0.6, 4.06], [10.78, 4.01, 4.51], [11.56, 1.54, 5.01], [8.45, 4.96, 5.5], [9.25, 2.47, 5.98], [13.13, -0.0, 6.48], [11.59, 3.39, 6.95], [10.81, 0.92, 7.48], [9.24, 4.35, 7.93], [13.15, 1.86, 8.43], [11.6, 5.25, 8.87], [10.81, 2.79, 9.38], [11.59, 0.34, 9.96], [8.48, 3.73, 10.4], [9.25, 1.3, 10.86], [10.79, 4.66, 11.31], [11.71, 2.26, 11.77], [8.4, 5.56, 12.25], [9.39, 3.04, 13.01], [10.38, 5.53, 13.76], [11.7, 2.25, 14.27], [7.9, 4.65, 14.63], [9.44, 1.26, 15.15], [10.21, 3.76, 15.65], [11.82, 0.34, 16.09], [12.6, 2.8, 16.66], [11.82, 5.25, 17.17], [10.26, 1.86, 17.61], [9.48, 4.33, 18.1], [12.6, 0.92, 18.56], [11.83, 3.39, 19.09], [10.28, -0.0, 19.56], [9.49, 2.48, 20.05], [10.28, 4.96, 20.54], [11.86, 1.54, 21.03], [7.96, 4.01, 21.53], [9.51, 0.6, 21.98], [10.31, 3.1, 22.46], [9.53, 5.55, 22.97], [12.67, 2.13, 23.5], [11.87, 4.59, 24.02], [11.71, -1.76, 13.02]]}, "run_times": ["search for forms and paths on the learned potential PET-MAD, 25 runs (95 to 157 atoms): 2 to 3,589 s each on 8 vCPUs (AMD EPYC, Intel Xeon).", "search for forms and paths on the learned potential PET-MAD, 2 runs (155 to 157 atoms): 4,976 to 6,322 s each on 16 vCPUs (AMD EPYC).", "r²SCAN relaxations of forms, paths and saddles in the DFT code, 127 runs (95 to 157 atoms): 133 to 3,625 s each on 8 vCPUs (AMD EPYC, Intel Xeon).", "r²SCAN single point, with a search for lower electronic states, in the DFT code, 30 runs (155 to 157 atoms): 47 to 75 s each on one H200.", "PBEsol stresses of the perfect crystal, for its lattice, in the DFT code (2 atoms): 13 s on 16 vCPUs (AMD EPYC).", "PBEsol single point, with a search for lower electronic states, in the DFT code, 12 runs (155 to 157 atoms): 25 to 34 s each on one H200.", "RPBE stresses of the perfect crystal, for its lattice, in the DFT code (2 atoms): 13 s on 16 vCPUs (AMD EPYC).", "RPBE single point, with a search for lower electronic states, in the DFT code, 13 runs (155 to 157 atoms): 25 to 32 s each on one H200.", "r²SCAN single point, with a search for lower electronic states, in the DFT code (156 atoms): 45 s on one H100.", "PBEsol single point, with a search for lower electronic states, in the DFT code (156 atoms): 35 s on one H100.", "r²SCAN single point, with a search for lower electronic states, in the DFT code, 6 runs (95 to 96 atoms): 554 to 676 s each on 8 vCPUs (AMD EPYC).", "PBEsol single point, with a search for lower electronic states, in the DFT code, 5 runs (95 to 96 atoms): 238 to 297 s each on 8 vCPUs (AMD EPYC).", "RPBE single point, with a search for lower electronic states, in the DFT code, 5 runs (95 to 96 atoms): 251 to 352 s each on 8 vCPUs (AMD EPYC)."]}